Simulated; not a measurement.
{"material": "Fm-3m PtSn₂(111) on I-42m Cu₂WS₄(001)", "family": "metals on semiconductors and insulators", "design": {"substrate": "Cu2WS4", "film": "PtSn2", "fit": 1}, "method": "One abrupt interface between two stoichiometric slabs in vacuum, at 0 K, with the film strained to the substrate. Each crystal was relaxed beforehand in r²SCAN+rVV10 in VASP. The learned potential PET-MAD ranked its faces and endings, and with D3 chose the arrangement, and but for a ferromagnet set the film's thinning and inner displacements and each slab's far face, which DFT holds as they are. r²SCAN+rVV10 in our DFT code (PAW, 480 eV, dipole correction) relaxed up to 6 Å on each side of the interface, and the same atoms of each slab alone, for up to three pairs of endings. The values are those of the pair with the highest work of separation less what its two cuts cost in the potential. Band edges are those of the unstrained bulk crystals in HSE06, plus any spin–orbit shift from r²SCAN in VASP, lined up by the atoms' potentials in each slab's middle, and followed to the interface along any field there.", "check_against_measurements": {"summary": "The barriers were compared with published measurements on 249 pairs, whatever face was measured and with a pair's two barriers related by its measured gap, and were 0.45 eV off for electrons and 0.53 for holes (root mean square), with the largest misses on wide gaps. Their differences between two substrates under one metal beat predicting none, though for electrons only narrowly without the gaps of over 5 eV, but those between two metals on one substrate didn't: they were 0.44 eV off against 0.38, though 70% of those measured at 0.2 eV or more had the right sign. The works were compared with those of 62 pairs, mostly from liquid drops on ceramics or glass and then raised by 28% (the median by which the solid metals' calculated surface energies exceed their liquids' measured surface tensions), and were 0.76 J/m² too high on average, most of all on nitrides, SiC and diamond, and their differences were worse than predicting none (1.04 against 0.54 J/m²). The dipole is unchecked. Where two metals' barriers were calculated to differ by 0.65 eV or more, the measured difference was typically a third of that, so a ranking of metals is the calculation's, and may not hold in real contacts. The 25 electron barriers that were calculated at 0.6 eV or less, with 1.5 eV or more for holes, were 0.5 eV too low on average. About a fifth of the library was added after this comparison: most of its magnets, ordered alloys and semimetals, every crystal of over 24 atoms, and those with Pr, Nd or a noble gas. Eleven electron barriers with those metals, seven of them Cr's, were then 0.77 eV off, or 0.43 without Cr on BN, which was 2.2 eV too low. Three more were stopped unfinished.", "properties": {"electron barrier": {"bar": "missed, with an error in a change of substrate of 0.63 eV, against a bar of 0.40 and 1.31 for predicting no change", "least_change_taken_as_resolved": "0.65 eV"}, "hole barrier": {"bar": "missed, with an error in a change of substrate of 0.80 eV, against a bar of 0.40 and 1.71 for predicting no change", "least_change_taken_as_resolved": "0.8 eV"}}, "failed": {"a barrier's change between two metals on one substrate": "an error of 0.44 eV, against a bar of 0.40 and 0.38 for predicting no change", "work of separation": "an error in a change of 1.04 J/m², against a bar of 0.45 and 0.54 for predicting no change"}}, "known_limit": "Against measurements of liquid metals on crystals with a gap, this method's works of separation did worse than predicting no change. They are those of ideal, clean faces, and can be many times the measured ones, above all on diamond, SiC and nitrides. Our DFT code often warns that a k-mesh, which is shifted off Γ, lacks the crystal's symmetry. For 107 bulk crystals with that warning, the HSE06 gaps were within 0.1 eV of VASP's. Its effect on the slabs is untested.", "warnings": ["Nothing tests whether the two crystals would react, or whether this interface could be grown. Other faces, endings or oxygen contents can give very different values."], "substrate": {"formula": "Cu2WS4", "space_group": "I-42m", "lattice_lengths_A": [5.397, 5.397, 10.104], "face": "(001)", "cells_in_the_ending": 1, "outer_planes_before_relaxing": "S₂, Cu₂W at 1.3 Å, S₂ at 2.6 Å", "hse06_gap_eV": 2.3, "spin_orbit_coupling_included": true, "bare_ionisation_energy_eV": 6.33, "bare_electron_affinity_eV": 4.02}, "film": {"formula": "PtSn2", "space_group": "Fm-3m", "lattice_lengths_A": [6.455, 6.455, 6.455], "face": "(111)", "cells_in_the_ending": 1, "outer_planes_before_relaxing": "Sn, Pt at 0.9 Å, Sn at 1.9 Å", "bare_work_function_eV": 4.31}, "fit": "5 cells of PtSn₂(111) on 3 of Cu₂WS₄(001), with [1-21] along [110], in 87.4 Å² and 144 atoms; the film is strained by +0.3% and −3.5% in the plane and +2.2% along its normal", "values": {"electron_barrier_eV": 0.49, "hole_barrier_eV": 1.81, "work_of_separation_J_per_m2": 0.35, "shortest_distance_across_A": 2.87, "interface_dipole_eV": -0.2}, "standard_errors": {}, "definitions": {"electron_barrier_eV": "The substrate's conduction edge less the Fermi level.", "hole_barrier_eV": "The Fermi level less the substrate's valence edge.", "work_of_separation_J_per_m2": "The energy to part the interface into two relaxed slabs, with the film still strained.", "shortest_distance_across_A": "The shortest distance between an atom of the substrate and one of the film.", "interface_dipole_eV": "How far joining raises the film's levels against the substrate's, from where a common vacuum level puts them."}, "search": ["the learned potential PET-MAD, with D3's dispersion, relaxed 32 placings, and has a work of separation of 0.51 J/m² for this one", "Cu₂WS₄ ends, before relaxing and in one cell of its face, in S₂, Cu₂W at 1.3 Å, S₂ at 2.6 Å", "PtSn₂ ends, before relaxing and in one cell of its face, in Sn, Pt at 0.9 Å, Sn at 1.9 Å"], "other_endings": [], "bonding": "shortest distance across 2.87 Å (Sn–S, the film's atom first); contacts within 1.17 times their covalent radii and 0.7 Å of both atoms' shortest: none", "structure": {"cell_A": [[5.397, 5.397, 0.0], [-10.795, 5.397, 0.0], [0.0, 0.0, 48.0]], "symbols": "S S Cu Cu W S S S S Cu Cu W S S S S Cu Cu W S S S S Cu Cu W S S S S Cu Cu W S S S S Cu Cu W S S S S Cu Cu W S S S S Cu Cu W S S S S Cu Cu W S S S S Cu Cu W S S S S Cu Cu W S S S S Cu Cu W S S Sn Pt Sn Sn Pt Sn Sn Pt Sn Sn Pt Sn Sn Pt Sn Sn Pt Sn Sn Pt Sn Sn Pt Sn Sn Pt Sn Sn Pt Sn Sn Pt Sn Sn Pt Sn Sn Pt Sn Sn Pt Sn Sn Pt Sn Sn Pt Sn Sn Pt Sn Sn Pt Sn Sn Pt Sn Sn Pt Sn", "substrate_atoms": 84, "positions_from_the_learned_potential_A": [[-6.81, 3.99, 7.07], [-3.99, 6.81, 7.07], [-5.4, 8.09, 8.37], [-2.7, 5.4, 8.37], [-2.7, 8.1, 8.36], [-3.99, 9.38, 9.66], [-1.42, 6.81, 9.66], [-4.11, 6.69, 12.19], [-6.69, 4.11, 12.19], [-2.7, 5.4, 13.48], [-5.4, 8.1, 13.48], [-5.4, 5.4, 13.48], [-1.29, 6.69, 14.77], [-4.11, 9.51, 14.77], [-6.81, 3.99, 17.24], [-3.99, 6.81, 17.24], [-5.4, 8.1, 18.53], [-2.7, 5.4, 18.53], [-2.7, 8.1, 18.53], [-3.99, 9.38, 19.82], [-1.41, 6.81, 19.82], [-4.13, 6.69, 22.32], [-6.7, 4.1, 22.34], [-2.7, 5.39, 23.59], [-5.39, 8.09, 23.62], [-5.4, 5.4, 23.61], [-1.34, 6.73, 24.87], [-4.11, 9.48, 24.94], [-6.81, 9.38, 7.07], [1.41, 1.41, 7.07], [0.0, 2.69, 8.37], [-8.1, 5.4, 8.37], [2.7, 2.7, 8.36], [1.41, 3.98, 9.66], [-6.81, 6.81, 9.66], [1.29, 1.29, 12.19], [4.11, 4.11, 12.19], [-8.1, 5.4, 13.48], [-0.0, 2.7, 13.48], [0.0, 0.0, 13.48], [-6.69, 6.69, 14.77], [1.29, 4.11, 14.77], [3.99, 3.99, 17.24], [1.41, 1.41, 17.24], [-0.0, 2.7, 18.53], [-8.1, 5.4, 18.53], [2.7, 2.7, 18.53], [1.41, 3.99, 19.82], [-6.81, 6.81, 19.82], [-9.5, 6.66, 22.32], [-6.69, 9.49, 22.34], [-8.1, 5.39, 23.63], [0.0, 2.69, 23.58], [-5.39, 10.79, 23.6], [-6.71, 6.69, 24.94], [1.33, 4.06, 24.87], [-1.41, 3.99, 7.07], [1.41, 6.81, 7.07], [0.0, 8.09, 8.37], [2.7, 5.4, 8.37], [-2.7, 2.7, 8.36], [-3.99, 3.98, 9.66], [-1.42, 1.41, 9.66], [1.29, 6.69, 12.19], [-1.29, 4.11, 12.19], [2.7, 5.4, 13.48], [-5.4, 2.7, 13.48], [-0.0, 5.4, 13.48], [-1.29, 1.29, 14.77], [-4.11, 4.11, 14.77], [-1.41, 3.99, 17.24], [1.41, 6.81, 17.24], [-5.4, 2.7, 18.53], [2.7, 5.4, 18.53], [-2.7, 2.7, 18.53], [-3.99, 3.99, 19.82], [-1.41, 1.41, 19.82], [1.29, 6.68, 22.34], [-1.28, 4.12, 22.32], [2.71, 5.42, 23.6], [-5.36, 2.71, 23.6], [-0.0, 5.39, 23.62], [-1.26, 1.3, 24.92], [-4.1, 4.13, 24.93], [-2.8, 9.08, 40.93], [-4.61, 7.27, 39.8], [-5.35, 9.76, 38.97], [-4.59, 7.28, 37.08], [-5.32, 9.79, 36.12], [-2.82, 9.05, 35.13], [-5.31, 9.8, 33.28], [-2.81, 9.07, 32.33], [-4.61, 7.25, 31.33], [-2.78, 9.11, 29.47], [-4.57, 7.26, 28.57], [-5.28, 9.78, 27.54], [-0.64, 1.52, 40.93], [2.95, 5.11, 39.8], [-3.19, 2.21, 38.97], [2.96, 5.13, 37.08], [-3.17, 2.23, 36.12], [-0.66, 1.5, 35.13], [-3.15, 2.25, 33.28], [-0.65, 1.51, 32.33], [2.95, 5.09, 31.34], [-0.64, 1.53, 29.47], [2.97, 5.1, 28.58], [-3.15, 2.24, 27.51], [-7.12, 8.0, 40.93], [-8.93, 6.19, 39.8], [1.12, 3.29, 38.97], [-8.91, 6.2, 37.08], [1.15, 3.31, 36.12], [-7.14, 7.97, 35.13], [1.17, 3.33, 33.28], [-7.12, 7.99, 32.33], [-8.94, 6.18, 31.33], [-7.08, 8.0, 29.47], [-8.92, 6.21, 28.57], [1.13, 3.33, 27.57], [-3.88, 4.76, 40.93], [-5.69, 2.95, 39.8], [-6.43, 5.45, 38.97], [-5.67, 2.97, 37.08], [-6.4, 5.47, 36.12], [-3.9, 4.73, 35.13], [-6.39, 5.49, 33.28], [-3.88, 4.75, 32.33], [-5.7, 2.94, 31.34], [-3.86, 4.75, 29.47], [-5.69, 2.96, 28.58], [-6.41, 5.51, 27.54], [0.44, 5.84, 40.93], [-1.37, 4.03, 39.8], [-2.11, 6.52, 38.97], [-1.35, 4.05, 37.08], [-2.09, 6.55, 36.12], [0.42, 5.81, 35.13], [-2.07, 6.57, 33.28], [0.44, 5.83, 32.32], [-1.38, 4.02, 31.33], [0.48, 5.87, 29.46], [-1.35, 4.04, 28.57], [-2.06, 6.52, 27.57]], "relaxed_positions_A": [[-6.81, 3.99, 7.07], [-3.99, 6.81, 7.07], [-5.4, 8.09, 8.37], [-2.7, 5.4, 8.37], [-2.7, 8.1, 8.36], [-3.99, 9.38, 9.66], [-1.42, 6.81, 9.66], [-4.11, 6.69, 12.19], [-6.69, 4.11, 12.19], [-2.7, 5.4, 13.48], [-5.4, 8.1, 13.48], [-5.4, 5.4, 13.48], [-1.29, 6.69, 14.77], [-4.11, 9.51, 14.77], [-6.81, 3.99, 17.24], [-3.99, 6.81, 17.24], [-5.4, 8.1, 18.53], [-2.7, 5.4, 18.53], [-2.7, 8.1, 18.53], [-3.99, 9.38, 19.82], [-1.41, 6.81, 19.82], [-4.09, 6.71, 22.25], [-6.69, 4.08, 22.29], [-2.7, 5.41, 23.55], [-5.38, 8.11, 23.55], [-5.39, 5.42, 23.52], [-1.32, 6.69, 24.86], [-4.1, 9.51, 24.86], [-6.81, 9.38, 7.07], [1.41, 1.41, 7.07], [0.0, 2.69, 8.37], [-8.1, 5.4, 8.37], [2.7, 2.7, 8.36], [1.41, 3.98, 9.66], [-6.81, 6.81, 9.66], [1.29, 1.29, 12.19], [4.11, 4.11, 12.19], [-8.1, 5.4, 13.48], [0.0, 2.7, 13.48], [0.0, 0.0, 13.48], [-6.69, 6.69, 14.77], [1.29, 4.11, 14.77], [3.99, 3.99, 17.24], [1.41, 1.41, 17.24], [0.0, 2.7, 18.53], [-8.1, 5.4, 18.53], [2.7, 2.7, 18.53], [1.41, 3.99, 19.82], [-6.81, 6.81, 19.82], [-9.48, 6.7, 22.25], [-6.71, 9.5, 22.29], [-8.08, 5.41, 23.55], [0.02, 2.69, 23.55], [-5.37, 10.79, 23.52], [-6.67, 6.68, 24.87], [1.29, 4.08, 24.87], [-1.41, 3.99, 7.07], [1.41, 6.81, 7.07], [0.0, 8.09, 8.37], [2.7, 5.4, 8.37], [-2.7, 2.7, 8.36], [-3.99, 3.98, 9.66], [-1.42, 1.41, 9.66], [1.29, 6.69, 12.19], [-1.29, 4.11, 12.19], [2.7, 5.4, 13.48], [-5.4, 2.7, 13.48], [0.0, 5.4, 13.48], [-1.29, 1.29, 14.77], [-4.11, 4.11, 14.77], [-1.41, 3.99, 17.24], [1.41, 6.81, 17.24], [-5.4, 2.7, 18.53], [2.7, 5.4, 18.53], [-2.7, 2.7, 18.53], [-3.99, 3.99, 19.82], [-1.41, 1.41, 19.82], [1.34, 6.73, 22.35], [-1.27, 4.12, 22.27], [2.73, 5.41, 23.64], [-5.38, 2.72, 23.63], [0.01, 5.41, 23.57], [-1.19, 1.26, 24.91], [-4.13, 4.2, 24.91], [-2.8, 9.09, 40.99], [-4.61, 7.28, 39.86], [-5.35, 9.77, 39.03], [-4.59, 7.3, 37.13], [-5.32, 9.8, 36.17], [-2.82, 9.06, 35.19], [-5.31, 9.81, 33.34], [-2.81, 9.08, 32.36], [-4.61, 7.24, 31.39], [-2.81, 9.11, 29.54], [-4.6, 7.24, 28.65], [-5.33, 9.75, 27.61], [-0.64, 1.53, 40.99], [2.95, 5.12, 39.86], [-3.19, 2.22, 39.03], [2.96, 5.14, 37.13], [-3.17, 2.24, 36.17], [-0.66, 1.51, 35.19], [-3.15, 2.26, 33.34], [-0.64, 1.52, 32.35], [2.94, 5.08, 31.41], [-0.67, 1.53, 29.52], [2.95, 5.07, 28.68], [-3.19, 2.19, 27.54], [-7.12, 8.01, 40.99], [-8.93, 6.2, 39.86], [1.13, 3.3, 39.03], [-8.91, 6.22, 37.13], [1.15, 3.32, 36.17], [-7.14, 7.98, 35.19], [1.17, 3.34, 33.34], [-7.12, 7.98, 32.37], [-8.94, 6.17, 31.38], [-7.09, 7.98, 29.54], [-8.95, 6.2, 28.64], [1.13, 3.29, 27.63], [-3.88, 4.77, 40.99], [-5.69, 2.96, 39.86], [-6.43, 5.46, 39.03], [-5.67, 2.98, 37.13], [-6.4, 5.48, 36.17], [-3.9, 4.74, 35.19], [-6.39, 5.5, 33.34], [-3.88, 4.75, 32.35], [-5.71, 2.93, 31.4], [-3.87, 4.73, 29.52], [-5.73, 2.95, 28.68], [-6.43, 5.45, 27.61], [0.44, 5.85, 40.99], [-1.37, 4.04, 39.86], [-2.11, 6.54, 39.03], [-1.35, 4.06, 37.13], [-2.09, 6.56, 36.17], [0.42, 5.82, 35.19], [-2.07, 6.58, 33.34], [0.43, 5.83, 32.34], [-1.38, 4.01, 31.37], [0.47, 5.87, 29.52], [-1.36, 4.03, 28.62], [-2.08, 6.5, 27.63]], "largest_force_eV_per_A": 0.017}, "run_times": ["structure search with the learned potential PET-MAD and D3 (144 atoms): 110 s on 16 vCPUs (Intel Xeon).", "r²SCAN+rVV10 potentials and edges of a bulk crystal in our DFT code (7 atoms): 9 s on 16 vCPUs (AMD EPYC).", "HSE06 band edges of a bulk crystal in our DFT code (7 atoms): 12 s on 16 vCPUs (AMD EPYC).", "r²SCAN+rVV10 relaxation of a slab in our DFT code, 3 runs (60 to 144 atoms): 46 to 301 s each on 16 vCPUs (AMD EPYC, Intel Xeon).", "r²SCAN+rVV10 single point of a slab in our DFT code (144 atoms): 277 s on 60 vCPUs (AMD EPYC).", "r²SCAN+rVV10 single point of a slab in our DFT code, 2 runs (60 to 84 atoms): 59 to 145 s each on 16 vCPUs (AMD EPYC, Intel Xeon)."]}